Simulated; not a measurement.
{"series": "On bare wurtzite ZnO(10-10), one Zn atom takes 2 Cl and then 1 of a neutral base", "what_changes": "the ligand", "about": "These values are gathered from the members' own records, and the series may have further members that aren't given here. A pair of members is compared in the methods that have both. The methods disagree on it if two put it in opposite orders, each by more than any stated margin, and it's otherwise too close to tell if one is within that margin. Signs are counted likewise. A percentage is null where the mean size is within the margin. Agreement between methods doesn't show that they're right.", "quantities": [{"quantity": "the energy to take up the last ligand, in eV", "methods_and_checks": ["A model of a step in thermal atomic layer etching. Materials and reagents are varied systematically, so this pair needn't be a known or workable etch. Each value is the energy of its equation's right side less the left, so a large positive one is a very unfavourable step. What isn't in square brackets is a gas. Each gas is the one written molecule, though some would condense or form dimers, as those of Al and Ga do strongly. Plane-wave PAW DFT, with no zero-point terms. Learned potentials proposed the structures, r²SCAN+rVV10 converged them, and any other method is a single point on those. RPBE has no dispersion term, so can put a state that dispersion binds, as it does a large adsorbed molecule, far too high. This sort of step hasn't been checked against measurements on surfaces. With two or more ligands on the atom, one search alone can miss a far lower form. "], "members": [{"member": "CH₃CN", "note": "[Zn with 2 Cl, 2 H] + CH₃CN → [Zn with 2 Cl and 1 CH₃CN, 2 H]. With 2 Cl, a ligand is mainly bonded to a neighbouring Zn atom. With 2 Cl and 1 CH₃CN, the Zn atom has moved 7.0 Å from its site, and is already partly removed. By a learned potential, the surface with 2 Cl and 1 CH₃CN on its Zn atom and 2 H on its O atoms is metastable by about 0.5 eV.", "r²SCAN+rVV10": -0.81, "HSE06-D3(BJ)": -0.82, "rev-vdW-DF2": -0.77, "RPBE": -0.41, "ωB97M-V": -0.75}, {"member": "CO", "note": "[Zn with 2 Cl, 2 H] + CO → [Zn with 2 Cl and 1 CO, 2 H]. With 2 Cl, a ligand is mainly bonded to a neighbouring Zn atom. With 2 Cl and 1 CO, the Zn atom has moved 5.7 Å from its site, and is already partly removed. By DFT, the surface with 2 Cl and 1 CO on its Zn atom and 2 H on its O atoms is metastable by about 0.5 eV.", "r²SCAN+rVV10": -0.27, "HSE06-D3(BJ)": -0.24, "rev-vdW-DF2": -0.25, "RPBE": -0.16, "ωB97M-V": -0.2}, {"member": "DME", "note": "[Zn with 2 Cl, 2 H] + DME → [Zn with 2 Cl and 1 DME, 2 H]. With 2 Cl, a ligand is mainly bonded to a neighbouring Zn atom. With 2 Cl and 1 DME, the Zn atom has moved 4.1 Å from its site, and is already partly removed. DME is 1,2-dimethoxyethane. By a learned potential, the surface with 2 Cl and 1 DME on its Zn atom and 2 H on its O atoms is metastable by about 0.5 eV.", "r²SCAN+rVV10": -1.42, "HSE06-D3(BJ)": -1.32, "rev-vdW-DF2": -1.21, "RPBE": -0.19, "ωB97M-V": -1.49}, {"member": "NH₃", "note": "[Zn with 2 Cl, 2 H] + NH₃ → [Zn with 2 Cl and 1 NH₃, 2 H]. With 2 Cl, a ligand is mainly bonded to a neighbouring Zn atom. With 2 Cl and 1 NH₃, the Zn atom has moved 6.9 Å from its site, and is already partly removed. By a learned potential, the surface with 2 Cl and 1 NH₃ on its Zn atom and 2 H on its O atoms is metastable by about 0.3 eV.", "r²SCAN+rVV10": -1.17, "HSE06-D3(BJ)": -1.2, "rev-vdW-DF2": -1.16, "RPBE": -0.97, "ωB97M-V": -1.1}, {"member": "NMe₃", "note": "[Zn with 2 Cl, 2 H] + NMe₃ → [Zn with 2 Cl and 1 NMe₃, 2 H]. With 2 Cl, a ligand is mainly bonded to a neighbouring Zn atom. With 2 Cl and 1 NMe₃, the Zn atom has moved 5.6 Å from its site, and is already partly removed. NMe₃ is trimethylamine. By a learned potential, the surface with 2 Cl and 1 NMe₃ on its Zn atom and 2 H on its O atoms is metastable by about 0.5 eV.", "r²SCAN+rVV10": -1.25, "HSE06-D3(BJ)": -1.2, "rev-vdW-DF2": -1.14, "RPBE": -0.47, "ωB97M-V": -1.27}, {"member": "N₂H₄", "note": "[Zn with 2 Cl, 2 H] + N₂H₄ → [Zn with 2 Cl and 1 N₂H₄, 2 H]. With 2 Cl, a ligand is mainly bonded to a neighbouring Zn atom. With 2 Cl and 1 N₂H₄, 1 of the surface's own O has changed site. That state's energy includes this, on which the methods can differ much. With 2 Cl and 1 N₂H₄, a ligand is mainly bonded to a neighbouring Zn atom. By a learned potential, the surface with 2 Cl and 1 N₂H₄ on its Zn atom and 2 H on its O atoms is metastable by about 0.6 eV.", "r²SCAN+rVV10": -1.84, "HSE06-D3(BJ)": -1.78, "rev-vdW-DF2": -1.7, "RPBE": -0.9, "ωB97M-V": -1.75}, {"member": "PEt₃", "note": "[Zn with 2 Cl, 2 H] + PEt₃ → [Zn with 2 Cl and 1 PEt₃, 2 H]. With 2 Cl, a ligand is mainly bonded to a neighbouring Zn atom. With 2 Cl and 1 PEt₃, the Zn atom has moved 4.6 Å from its site, and is already partly removed. PEt₃ is triethylphosphine. By a learned potential, the surface with 2 Cl and 1 PEt₃ on its Zn atom and 2 H on its O atoms is metastable by about 0.6 eV.", "r²SCAN+rVV10": -1.72, "HSE06-D3(BJ)": -1.79, "rev-vdW-DF2": -1.55, "RPBE": -0.43, "ωB97M-V": -1.65}, {"member": "PMe₃", "note": "[Zn with 2 Cl, 2 H] + PMe₃ → [Zn with 2 Cl and 1 PMe₃, 2 H]. With 2 Cl, a ligand is mainly bonded to a neighbouring Zn atom. With 2 Cl and 1 PMe₃, the Zn atom has moved 6.5 Å from its site, and is already partly removed. PMe₃ is trimethylphosphine. By a learned potential, the surface with 2 Cl and 1 PMe₃ on its Zn atom and 2 H on its O atoms is metastable by about 0.4 eV.", "r²SCAN+rVV10": -1.45, "HSE06-D3(BJ)": -1.51, "rev-vdW-DF2": -1.34, "RPBE": -0.71, "ωB97M-V": -1.34}, {"member": "THF", "note": "[Zn with 2 Cl, 2 H] + THF → [Zn with 2 Cl and 1 THF, 2 H]. With 2 Cl, a ligand is mainly bonded to a neighbouring Zn atom. With 2 Cl and 1 THF, the Zn atom has moved 5.6 Å from its site, and is already partly removed. THF is tetrahydrofuran. By a learned potential, the surface with 2 Cl and 1 THF on its Zn atom and 2 H on its O atoms is metastable by about 0.5 eV.", "r²SCAN+rVV10": -1.01, "HSE06-D3(BJ)": -0.93, "rev-vdW-DF2": -0.87, "RPBE": -0.13, "ωB97M-V": -1.02}, {"member": "TMEDA", "note": "[Zn with 2 Cl, 2 H] + TMEDA → [Zn with 2 Cl and 1 TMEDA, 2 H]. With 2 Cl, a ligand is mainly bonded to a neighbouring Zn atom. With 2 Cl and 1 TMEDA, the Zn atom has moved 4.0 Å from its site, and is already partly removed. TMEDA is tetramethylethylenediamine. By a learned potential, the surface with 2 Cl and 1 TMEDA on its Zn atom and 2 H on its O atoms is metastable by about 0.8 eV.", "r²SCAN+rVV10": -2.15, "HSE06-D3(BJ)": -2.08, "rev-vdW-DF2": -1.91, "RPBE": -0.35, "ωB97M-V": -2.23}, {"member": "en", "note": "[Zn with 2 Cl, 2 H] + en → [Zn with 2 Cl and 1 en, 2 H]. With 2 Cl, a ligand is mainly bonded to a neighbouring Zn atom. With 2 Cl and 1 en, the Zn atom has moved 6.9 Å from its site, and is already partly removed. en is ethylenediamine. By a learned potential, the surface with 2 Cl and 1 en on its Zn atom and 2 H on its O atoms is metastable by about 0.8 eV.", "r²SCAN+rVV10": -2.33, "HSE06-D3(BJ)": -2.34, "rev-vdW-DF2": -2.22, "RPBE": -1.41, "ωB97M-V": -2.28}, {"member": "py", "note": "[Zn with 2 Cl, 2 H] + pyridine → [Zn with 2 Cl and 1 py, 2 H]. With 2 Cl, a ligand is mainly bonded to a neighbouring Zn atom. With 2 Cl and 1 py, the Zn atom has moved 6.7 Å from its site, and is already partly removed. py is pyridine. By a learned potential, the surface with 2 Cl and 1 py on its Zn atom and 2 H on its O atoms is metastable by about 0.4 eV.", "r²SCAN+rVV10": -1.32, "HSE06-D3(BJ)": -1.32, "rev-vdW-DF2": -1.2, "RPBE": -0.3, "ωB97M-V": -1.29}], "agreement": {"margin": 0.03, "all methods but RPBE": {"on_each_member's_sign": {"agree": 12, "disagree": 0}, "on_each_pair's_order": {"agree": 61, "disagree": 1, "too_close_to_tell": 4}}, "all methods": {"on_each_member's_sign": {"agree": 12, "disagree": 0}, "on_each_pair's_order": {"agree": 41, "disagree": 21, "too_close_to_tell": 4}}, "HSE06-D3(BJ) against r²SCAN+rVV10": {"on_each_member's_sign": {"agree": 12, "disagree": 0}, "on_each_pair's_order": {"agree": 62, "disagree": 0, "too_close_to_tell": 4}, "mean_difference": 0.0175, "mean_absolute_difference_as_percent_of_the_mean_size": 3.4, "mean_absolute_difference_in_changes_between_members_as_percent_of_their_mean_size": 10.0}, "rev-vdW-DF2 against r²SCAN+rVV10": {"on_each_member's_sign": {"agree": 12, "disagree": 0}, "on_each_pair's_order": {"agree": 63, "disagree": 0, "too_close_to_tell": 3}, "mean_difference": 0.118, "mean_absolute_difference_as_percent_of_the_mean_size": 8.5, "mean_absolute_difference_in_changes_between_members_as_percent_of_their_mean_size": 12.3}, "ωB97M-V against r²SCAN+rVV10": {"on_each_member's_sign": {"agree": 12, "disagree": 0}, "on_each_pair's_order": {"agree": 64, "disagree": 0, "too_close_to_tell": 2}, "mean_difference": 0.0308, "mean_absolute_difference_as_percent_of_the_mean_size": 4.4, "mean_absolute_difference_in_changes_between_members_as_percent_of_their_mean_size": 10.7}, "RPBE against r²SCAN+rVV10": {"on_each_member's_sign": {"agree": 12, "disagree": 0}, "on_each_pair's_order": {"agree": 42, "disagree": 20, "too_close_to_tell": 4}, "mean_difference": 0.859, "mean_absolute_difference_as_percent_of_the_mean_size": 61.6, "mean_absolute_difference_in_changes_between_members_as_percent_of_their_mean_size": 82.2}}}, {"quantity": "the energy for the atom to leave with its ligands, in eV", "methods_and_checks": ["A model of a step in thermal atomic layer etching. Materials and reagents are varied systematically, so this pair needn't be a known or workable etch. Each value is the energy of its equation's right side less the left, so a large positive one is a very unfavourable step. What isn't in square brackets is a gas. Each gas is the one written molecule, though some would condense or form dimers, as those of Al and Ga do strongly. Plane-wave PAW DFT, with no zero-point terms. Learned potentials proposed the structures, r²SCAN+rVV10 converged them, and any other method is a single point on those. RPBE has no dispersion term, so can put a state that dispersion binds, as it does a large adsorbed molecule, far too high. This sort of step hasn't been checked against measurements on surfaces. With two or more ligands on the atom, one search alone can miss a far lower form. "], "members": [{"member": "CH₃CN", "note": "[Zn with 2 Cl and 1 CH₃CN, 2 H] → [vacancy, 2 H] + ZnCl₂(CH₃CN). With 2 Cl and 1 CH₃CN, the Zn atom has moved 7.0 Å from its site, and is already partly removed. By a learned potential, the surface with 2 Cl and 1 CH₃CN on its Zn atom and 2 H on its O atoms is metastable by about 0.5 eV.", "r²SCAN+rVV10": 3.25, "HSE06-D3(BJ)": 3.28, "rev-vdW-DF2": 2.78, "RPBE": 1.51, "ωB97M-V": 3.2}, {"member": "CO", "note": "[Zn with 2 Cl and 1 CO, 2 H] → [vacancy, 2 H] + ZnCl₂(CO). With 2 Cl and 1 CO, the Zn atom has moved 5.7 Å from its site, and is already partly removed. By DFT, the surface with 2 Cl and 1 CO on its Zn atom and 2 H on its O atoms is metastable by about 0.5 eV.", "r²SCAN+rVV10": 3.17, "HSE06-D3(BJ)": 3.16, "rev-vdW-DF2": 2.66, "RPBE": 1.6, "ωB97M-V": 3.13}, {"member": "DME", "note": "[Zn with 2 Cl and 1 DME, 2 H] → [vacancy, 2 H] + ZnCl₂(DME). With 2 Cl and 1 DME, the Zn atom has moved 4.1 Å from its site, and is already partly removed. By a learned potential, the surface with 2 Cl and 1 DME on its Zn atom and 2 H on its O atoms is metastable by about 0.5 eV.", "r²SCAN+rVV10": 3.33, "HSE06-D3(BJ)": 3.37, "rev-vdW-DF2": 2.81, "RPBE": 1.24, "ωB97M-V": 3.41}, {"member": "NH₃", "note": "[Zn with 2 Cl and 1 NH₃, 2 H] → [vacancy, 2 H] + ZnCl₂(NH₃). With 2 Cl and 1 NH₃, the Zn atom has moved 6.9 Å from its site, and is already partly removed. By a learned potential, the surface with 2 Cl and 1 NH₃ on its Zn atom and 2 H on its O atoms is metastable by about 0.3 eV.", "r²SCAN+rVV10": 3.3, "HSE06-D3(BJ)": 3.36, "rev-vdW-DF2": 2.87, "RPBE": 1.79, "ωB97M-V": 3.25}, {"member": "NMe₃", "note": "[Zn with 2 Cl and 1 NMe₃, 2 H] → [vacancy, 2 H] + ZnCl₂(NMe₃). With 2 Cl and 1 NMe₃, the Zn atom has moved 5.6 Å from its site, and is already partly removed. By a learned potential, the surface with 2 Cl and 1 NMe₃ on its Zn atom and 2 H on its O atoms is metastable by about 0.5 eV.", "r²SCAN+rVV10": 3.21, "HSE06-D3(BJ)": 3.22, "rev-vdW-DF2": 2.7, "RPBE": 1.33, "ωB97M-V": 3.23}, {"member": "N₂H₄", "note": "[Zn with 2 Cl and 1 N₂H₄, 2 H] → [vacancy, 2 H] + ZnCl₂(N₂H₄). With 2 Cl and 1 N₂H₄, 1 of the surface's own O has changed site. That state's energy includes this, on which the methods can differ much. With 2 Cl and 1 N₂H₄, a ligand is mainly bonded to a neighbouring Zn atom. By a learned potential, the surface with 2 Cl and 1 N₂H₄ on its Zn atom and 2 H on its O atoms is metastable by about 0.6 eV.", "r²SCAN+rVV10": 3.87, "HSE06-D3(BJ)": 3.86, "rev-vdW-DF2": 3.32, "RPBE": 1.69, "ωB97M-V": 3.82}, {"member": "PEt₃", "note": "[Zn with 2 Cl and 1 PEt₃, 2 H] → [vacancy, 2 H] + ZnCl₂(PEt₃). With 2 Cl and 1 PEt₃, the Zn atom has moved 4.6 Å from its site, and is already partly removed. By a learned potential, the surface with 2 Cl and 1 PEt₃ on its Zn atom and 2 H on its O atoms is metastable by about 0.6 eV.", "r²SCAN+rVV10": 3.55, "HSE06-D3(BJ)": 3.62, "rev-vdW-DF2": 3.0, "RPBE": 1.09, "ωB97M-V": 3.57}, {"member": "PMe₃", "note": "[Zn with 2 Cl and 1 PMe₃, 2 H] → [vacancy, 2 H] + ZnCl₂(PMe₃). With 2 Cl and 1 PMe₃, the Zn atom has moved 6.5 Å from its site, and is already partly removed. By a learned potential, the surface with 2 Cl and 1 PMe₃ on its Zn atom and 2 H on its O atoms is metastable by about 0.4 eV.", "r²SCAN+rVV10": 3.4, "HSE06-D3(BJ)": 3.47, "rev-vdW-DF2": 2.9, "RPBE": 1.44, "ωB97M-V": 3.39}, {"member": "THF", "note": "[Zn with 2 Cl and 1 THF, 2 H] → [vacancy, 2 H] + ZnCl₂(THF). With 2 Cl and 1 THF, the Zn atom has moved 5.6 Å from its site, and is already partly removed. By a learned potential, the surface with 2 Cl and 1 THF on its Zn atom and 2 H on its O atoms is metastable by about 0.5 eV.", "r²SCAN+rVV10": 3.28, "HSE06-D3(BJ)": 3.24, "rev-vdW-DF2": 2.72, "RPBE": 1.22, "ωB97M-V": 3.27}, {"member": "TMEDA", "note": "[Zn with 2 Cl and 1 TMEDA, 2 H] → [vacancy, 2 H] + ZnCl₂(TMEDA). With 2 Cl and 1 TMEDA, the Zn atom has moved 4.0 Å from its site, and is already partly removed. By a learned potential, the surface with 2 Cl and 1 TMEDA on its Zn atom and 2 H on its O atoms is metastable by about 0.8 eV.", "r²SCAN+rVV10": 3.29, "HSE06-D3(BJ)": 3.33, "rev-vdW-DF2": 2.77, "RPBE": 0.79, "ωB97M-V": 3.37}, {"member": "en", "note": "[Zn with 2 Cl and 1 en, 2 H] → [vacancy, 2 H] + ZnCl₂(en). With 2 Cl and 1 en, the Zn atom has moved 6.9 Å from its site, and is already partly removed. By a learned potential, the surface with 2 Cl and 1 en on its Zn atom and 2 H on its O atoms is metastable by about 0.8 eV.", "r²SCAN+rVV10": 3.65, "HSE06-D3(BJ)": 3.74, "rev-vdW-DF2": 3.23, "RPBE": 1.76, "ωB97M-V": 3.64}, {"member": "py", "note": "[Zn with 2 Cl and 1 py, 2 H] → [vacancy, 2 H] + ZnCl₂(py). With 2 Cl and 1 py, the Zn atom has moved 6.7 Å from its site, and is already partly removed. By a learned potential, the surface with 2 Cl and 1 py on its Zn atom and 2 H on its O atoms is metastable by about 0.4 eV.", "r²SCAN+rVV10": 3.24, "HSE06-D3(BJ)": 3.27, "rev-vdW-DF2": 2.71, "RPBE": 1.03, "ωB97M-V": 3.22}], "agreement": {"margin": 0.03, "all methods but RPBE": {"on_each_member's_sign": {"agree": 12, "disagree": 0}, "on_each_pair's_order": {"agree": 49, "disagree": 3, "too_close_to_tell": 14}}, "all methods": {"on_each_member's_sign": {"agree": 12, "disagree": 0}, "on_each_pair's_order": {"agree": 27, "disagree": 29, "too_close_to_tell": 10}}, "HSE06-D3(BJ) against r²SCAN+rVV10": {"on_each_member's_sign": {"agree": 12, "disagree": 0}, "on_each_pair's_order": {"agree": 57, "disagree": 0, "too_close_to_tell": 9}, "mean_difference": 0.0317, "mean_absolute_difference_as_percent_of_the_mean_size": 1.2, "mean_absolute_difference_in_changes_between_members_as_percent_of_their_mean_size": 20.4}, "rev-vdW-DF2 against r²SCAN+rVV10": {"on_each_member's_sign": {"agree": 12, "disagree": 0}, "on_each_pair's_order": {"agree": 54, "disagree": 0, "too_close_to_tell": 12}, "mean_difference": -0.506, "mean_absolute_difference_as_percent_of_the_mean_size": 15.0, "mean_absolute_difference_in_changes_between_members_as_percent_of_their_mean_size": 22.9}, "ωB97M-V against r²SCAN+rVV10": {"on_each_member's_sign": {"agree": 12, "disagree": 0}, "on_each_pair's_order": {"agree": 54, "disagree": 0, "too_close_to_tell": 12}, "mean_difference": -0.00333, "mean_absolute_difference_as_percent_of_the_mean_size": 1.1, "mean_absolute_difference_in_changes_between_members_as_percent_of_their_mean_size": 23.2}, "RPBE against r²SCAN+rVV10": {"on_each_member's_sign": {"agree": 12, "disagree": 0}, "on_each_pair's_order": {"agree": 33, "disagree": 24, "too_close_to_tell": 9}, "mean_difference": -2.0, "mean_absolute_difference_as_percent_of_the_mean_size": 59.3, "mean_absolute_difference_in_changes_between_members_as_percent_of_their_mean_size": 165.5}}}, {"quantity": "the energy of the whole removal from this site, in eV", "methods_and_checks": ["A model of a step in thermal atomic layer etching. Materials and reagents are varied systematically, so this pair needn't be a known or workable etch. Each value is the energy of its equation's right side less the left, so a large positive one is a very unfavourable step. What isn't in square brackets is a gas. Each gas is the one written molecule, though some would condense or form dimers, as those of Al and Ga do strongly. Plane-wave PAW DFT, with no zero-point terms. Learned potentials proposed the structures, r²SCAN+rVV10 converged them, and any other method is a single point on those. RPBE has no dispersion term, so can put a state that dispersion binds, as it does a large adsorbed molecule, far too high. This sort of step hasn't been checked against measurements on surfaces. With two or more ligands on the atom, one search alone can miss a far lower form. "], "members": [{"member": "CH₃CN", "note": "[surface] + 2 HCl + CH₃CN → [vacancy, 2 H] + ZnCl₂(CH₃CN).", "r²SCAN+rVV10": -1.8, "HSE06-D3(BJ)": -1.81, "rev-vdW-DF2": -1.77, "RPBE": -1.96, "ωB97M-V": -1.85}, {"member": "CO", "note": "[surface] + 2 HCl + CO → [vacancy, 2 H] + ZnCl₂(CO).", "r²SCAN+rVV10": -1.34, "HSE06-D3(BJ)": -1.36, "rev-vdW-DF2": -1.36, "RPBE": -1.62, "ωB97M-V": -1.38}, {"member": "DME", "note": "[surface] + 2 HCl + DME → [vacancy, 2 H] + ZnCl₂(DME).", "r²SCAN+rVV10": -2.33, "HSE06-D3(BJ)": -2.21, "rev-vdW-DF2": -2.17, "RPBE": -2.01, "ωB97M-V": -2.39}, {"member": "NH₃", "note": "[surface] + 2 HCl + NH₃ → [vacancy, 2 H] + ZnCl₂(NH₃).", "r²SCAN+rVV10": -2.1, "HSE06-D3(BJ)": -2.11, "rev-vdW-DF2": -2.06, "RPBE": -2.25, "ωB97M-V": -2.16}, {"member": "NMe₃", "note": "[surface] + 2 HCl + NMe₃ → [vacancy, 2 H] + ZnCl₂(NMe₃).", "r²SCAN+rVV10": -2.28, "HSE06-D3(BJ)": -2.24, "rev-vdW-DF2": -2.21, "RPBE": -2.19, "ωB97M-V": -2.35}, {"member": "N₂H₄", "note": "[surface] + 2 HCl + N₂H₄ → [vacancy, 2 H] + ZnCl₂(N₂H₄).", "r²SCAN+rVV10": -2.2, "HSE06-D3(BJ)": -2.19, "rev-vdW-DF2": -2.15, "RPBE": -2.27, "ωB97M-V": -2.24}, {"member": "PEt₃", "note": "[surface] + 2 HCl + PEt₃ → [vacancy, 2 H] + ZnCl₂(PEt₃).", "r²SCAN+rVV10": -2.41, "HSE06-D3(BJ)": -2.45, "rev-vdW-DF2": -2.33, "RPBE": -2.4, "ωB97M-V": -2.39}, {"member": "PMe₃", "note": "[surface] + 2 HCl + PMe₃ → [vacancy, 2 H] + ZnCl₂(PMe₃).", "r²SCAN+rVV10": -2.29, "HSE06-D3(BJ)": -2.31, "rev-vdW-DF2": -2.21, "RPBE": -2.34, "ωB97M-V": -2.26}, {"member": "THF", "note": "[surface] + 2 HCl + THF → [vacancy, 2 H] + ZnCl₂(THF).", "r²SCAN+rVV10": -1.97, "HSE06-D3(BJ)": -1.96, "rev-vdW-DF2": -1.92, "RPBE": -1.97, "ωB97M-V": -2.06}, {"member": "TMEDA", "note": "[surface] + 2 HCl + TMEDA → [vacancy, 2 H] + ZnCl₂(TMEDA).", "r²SCAN+rVV10": -3.09, "HSE06-D3(BJ)": -3.02, "rev-vdW-DF2": -2.91, "RPBE": -2.63, "ωB97M-V": -3.17}, {"member": "en", "note": "[surface] + 2 HCl + en → [vacancy, 2 H] + ZnCl₂(en).", "r²SCAN+rVV10": -2.92, "HSE06-D3(BJ)": -2.87, "rev-vdW-DF2": -2.76, "RPBE": -2.7, "ωB97M-V": -2.95}, {"member": "py", "note": "[surface] + 2 HCl + pyridine → [vacancy, 2 H] + ZnCl₂(py).", "r²SCAN+rVV10": -2.32, "HSE06-D3(BJ)": -2.32, "rev-vdW-DF2": -2.27, "RPBE": -2.33, "ωB97M-V": -2.38}], "agreement": {"margin": 0.03, "all methods but RPBE": {"on_each_member's_sign": {"agree": 12, "disagree": 0}, "on_each_pair's_order": {"agree": 56, "disagree": 3, "too_close_to_tell": 7}}, "all methods": {"on_each_member's_sign": {"agree": 12, "disagree": 0}, "on_each_pair's_order": {"agree": 50, "disagree": 8, "too_close_to_tell": 8}}, "HSE06-D3(BJ) against r²SCAN+rVV10": {"on_each_member's_sign": {"agree": 12, "disagree": 0}, "on_each_pair's_order": {"agree": 60, "disagree": 1, "too_close_to_tell": 5}, "mean_difference": 0.0167, "mean_absolute_difference_as_percent_of_the_mean_size": 1.5, "mean_absolute_difference_in_changes_between_members_as_percent_of_their_mean_size": 10.0}, "rev-vdW-DF2 against r²SCAN+rVV10": {"on_each_member's_sign": {"agree": 12, "disagree": 0}, "on_each_pair's_order": {"agree": 60, "disagree": 2, "too_close_to_tell": 4}, "mean_difference": 0.0775, "mean_absolute_difference_as_percent_of_the_mean_size": 3.6, "mean_absolute_difference_in_changes_between_members_as_percent_of_their_mean_size": 13.2}, "ωB97M-V against r²SCAN+rVV10": {"on_each_member's_sign": {"agree": 12, "disagree": 0}, "on_each_pair's_order": {"agree": 59, "disagree": 0, "too_close_to_tell": 7}, "mean_difference": -0.0442, "mean_absolute_difference_as_percent_of_the_mean_size": 2.3, "mean_absolute_difference_in_changes_between_members_as_percent_of_their_mean_size": 7.9}, "RPBE against r²SCAN+rVV10": {"on_each_member's_sign": {"agree": 12, "disagree": 0}, "on_each_pair's_order": {"agree": 54, "disagree": 7, "too_close_to_tell": 5}, "mean_difference": 0.0317, "mean_absolute_difference_as_percent_of_the_mean_size": 6.7, "mean_absolute_difference_in_changes_between_members_as_percent_of_their_mean_size": 47.3}}}, {"quantity": "the energy of the whole removal from the bulk crystal, in eV", "methods_and_checks": ["A model of a step in thermal atomic layer etching. Materials and reagents are varied systematically, so this pair needn't be a known or workable etch. Each value is the energy of its equation's right side less the left, so a large positive one is a very unfavourable step. What isn't in square brackets is a gas. Each gas is the one written molecule, though some would condense or form dimers, as those of Al and Ga do strongly. Plane-wave PAW DFT, with no zero-point terms. Learned potentials proposed the structures, r²SCAN+rVV10 converged them, and any other method is a single point on those. RPBE has no dispersion term, so can put a state that dispersion binds, as it does a large adsorbed molecule, far too high. This sort of step hasn't been checked against measurements on surfaces. With two or more ligands on the atom, one search alone can miss a far lower form. "], "members": [{"member": "CH₃CN", "note": "[Zn's share of the crystal] + 2 HCl + CH₃CN → ZnCl₂(CH₃CN) + H₂O.", "r²SCAN+rVV10": -0.56, "HSE06-D3(BJ)": -0.65, "rev-vdW-DF2": -0.66, "RPBE": -1.2, "ωB97M-V": -0.6}, {"member": "CO", "note": "[Zn's share of the crystal] + 2 HCl + CO → ZnCl₂(CO) + H₂O.", "r²SCAN+rVV10": -0.09, "HSE06-D3(BJ)": -0.2, "rev-vdW-DF2": -0.26, "RPBE": -0.86, "ωB97M-V": -0.12}, {"member": "DME", "note": "[Zn's share of the crystal] + 2 HCl + DME → ZnCl₂(DME) + H₂O.", "r²SCAN+rVV10": -1.08, "HSE06-D3(BJ)": -1.06, "rev-vdW-DF2": -1.07, "RPBE": -1.25, "ωB97M-V": -1.13}, {"member": "NH₃", "note": "[Zn's share of the crystal] + 2 HCl + NH₃ → ZnCl₂(NH₃) + H₂O.", "r²SCAN+rVV10": -0.86, "HSE06-D3(BJ)": -0.95, "rev-vdW-DF2": -0.96, "RPBE": -1.49, "ωB97M-V": -0.9}, {"member": "NMe₃", "note": "[Zn's share of the crystal] + 2 HCl + NMe₃ → ZnCl₂(NMe₃) + H₂O.", "r²SCAN+rVV10": -1.04, "HSE06-D3(BJ)": -1.09, "rev-vdW-DF2": -1.1, "RPBE": -1.44, "ωB97M-V": -1.09}, {"member": "N₂H₄", "note": "[Zn's share of the crystal] + 2 HCl + N₂H₄ → ZnCl₂(N₂H₄) + H₂O.", "r²SCAN+rVV10": -0.96, "HSE06-D3(BJ)": -1.03, "rev-vdW-DF2": -1.05, "RPBE": -1.51, "ωB97M-V": -0.98}, {"member": "PEt₃", "note": "[Zn's share of the crystal] + 2 HCl + PEt₃ → ZnCl₂(PEt₃) + H₂O.", "r²SCAN+rVV10": -1.17, "HSE06-D3(BJ)": -1.29, "rev-vdW-DF2": -1.22, "RPBE": -1.64, "ωB97M-V": -1.13}, {"member": "PMe₃", "note": "[Zn's share of the crystal] + 2 HCl + PMe₃ → ZnCl₂(PMe₃) + H₂O.", "r²SCAN+rVV10": -1.04, "HSE06-D3(BJ)": -1.15, "rev-vdW-DF2": -1.1, "RPBE": -1.58, "ωB97M-V": -1.0}, {"member": "THF", "note": "[Zn's share of the crystal] + 2 HCl + THF → ZnCl₂(THF) + H₂O.", "r²SCAN+rVV10": -0.73, "HSE06-D3(BJ)": -0.8, "rev-vdW-DF2": -0.82, "RPBE": -1.21, "ωB97M-V": -0.8}, {"member": "TMEDA", "note": "[Zn's share of the crystal] + 2 HCl + TMEDA → ZnCl₂(TMEDA) + H₂O.", "r²SCAN+rVV10": -1.85, "HSE06-D3(BJ)": -1.86, "rev-vdW-DF2": -1.81, "RPBE": -1.87, "ωB97M-V": -1.91}, {"member": "en", "note": "[Zn's share of the crystal] + 2 HCl + en → ZnCl₂(en) + H₂O.", "r²SCAN+rVV10": -1.67, "HSE06-D3(BJ)": -1.71, "rev-vdW-DF2": -1.66, "RPBE": -1.95, "ωB97M-V": -1.69}, {"member": "py", "note": "[Zn's share of the crystal] + 2 HCl + pyridine → ZnCl₂(py) + H₂O.", "r²SCAN+rVV10": -1.07, "HSE06-D3(BJ)": -1.16, "rev-vdW-DF2": -1.16, "RPBE": -1.57, "ωB97M-V": -1.12}], "agreement": {"margin": 0.03, "all methods but RPBE": {"on_each_member's_sign": {"agree": 12, "disagree": 0}, "on_each_pair's_order": {"agree": 56, "disagree": 2, "too_close_to_tell": 8}}, "all methods": {"on_each_member's_sign": {"agree": 12, "disagree": 0}, "on_each_pair's_order": {"agree": 50, "disagree": 8, "too_close_to_tell": 8}}, "HSE06-D3(BJ) against r²SCAN+rVV10": {"on_each_member's_sign": {"agree": 12, "disagree": 0}, "on_each_pair's_order": {"agree": 59, "disagree": 1, "too_close_to_tell": 6}, "mean_difference": -0.0692, "mean_absolute_difference_as_percent_of_the_mean_size": 7.2, "mean_absolute_difference_in_changes_between_members_as_percent_of_their_mean_size": 9.5}, "rev-vdW-DF2 against r²SCAN+rVV10": {"on_each_member's_sign": {"agree": 12, "disagree": 0}, "on_each_pair's_order": {"agree": 59, "disagree": 0, "too_close_to_tell": 7}, "mean_difference": -0.0625, "mean_absolute_difference_as_percent_of_the_mean_size": 7.2, "mean_absolute_difference_in_changes_between_members_as_percent_of_their_mean_size": 13.0}, "ωB97M-V against r²SCAN+rVV10": {"on_each_member's_sign": {"agree": 12, "disagree": 0}, "on_each_pair's_order": {"agree": 59, "disagree": 0, "too_close_to_tell": 7}, "mean_difference": -0.0292, "mean_absolute_difference_as_percent_of_the_mean_size": 4.2, "mean_absolute_difference_in_changes_between_members_as_percent_of_their_mean_size": 7.5}, "RPBE against r²SCAN+rVV10": {"on_each_member's_sign": {"agree": 12, "disagree": 0}, "on_each_pair's_order": {"agree": 53, "disagree": 7, "too_close_to_tell": 6}, "mean_difference": -0.454, "mean_absolute_difference_as_percent_of_the_mean_size": 45.0, "mean_absolute_difference_in_changes_between_members_as_percent_of_their_mean_size": 47.0}}}]}